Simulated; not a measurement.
{"formula": "Mg3Zn2", "space_group": "P4_2/mnm", "property": "plasma frequency and Fermi velocity", "method": {"name": "r²SCAN", "program": "The DFT code and BoltzTraP2 26.3.1", "known_error": "In our tests on 28 metals, its plasma frequencies missed the measured ones by 13% in the median and were mostly too high, most of all in the magnets Fe and FeSn, at 1.7 and 2.6 times the measured."}, "notes": ["BoltzTraP2 interpolated the bands from 6669 irreducible k-points. The sums over the Fermi surface are at 300 K, without spin–orbit coupling. The plasma frequency is Drude's, unscreened. All electrons are taken to have one mean free path λ, which isn't calculated. Correlations that make electrons heavier are left out."], "caution": "The crystal's structure or ground state is in some doubt; see the notes after the results.", "structure": {"cell": {"a": 7.459, "c": 6.713}, "sites": [["Mg", "4d", 0, 0.5, 0.25], ["Mg", "4f", 0.1457, 0.1457, 0], ["Mg", "4g", 0.2893, 0.7107, 0], ["Zn", "8j", 0.3791, 0.3791, 0.1908]], "relaxed_in": "r²SCAN", "starting_structure": "a guess, made by putting other elements into another crystal's structure, and relaxing or resizing it with learned potentials"}, "values": {"plasma_frequency_eV": 5.9, "rms_fermi_velocity_1e5_m_per_s": 8.88, "resistivity_times_mean_free_path_1e-16_ohm_m2": 13.4, "lowest_plasma_frequency_eV": 5.89, "highest_plasma_frequency_eV": 5.92, "resistivity_times_mean_free_path_along_best_axis_1e-16_ohm_m2": 13.2, "resistivity_times_mean_free_path_along_worst_axis_1e-16_ohm_m2": 13.4}, "ground_state": {"method": "r²SCAN", "program": "dft", "energy_above_hull_meV_per_atom": 3, "magnetic_order": "none"}, "notes_on_the_results": {"notes": ["The plasma frequency is 5.89 eV in the ab plane and 5.92 along c, with a root mean square of 5.90. On their own k-mesh, these sums have 0.32 states per eV and atom at the Fermi level.", "The resistivity times λ is 13.4 × 10⁻¹⁶ Ω m² in the ab plane and 13.2 along c, with a harmonic mean of 13.4.", "The remaining notes are on the crystal's structure and ground state.", "Learned potentials relaxed some other structures of this formula and put them higher, and DFT didn't calculate them, so one may still be lower."]}, "run_times": {"this_property": ["r²SCAN single point with band energies, 17 runs (20 atoms, 128 k-points): from 11 s (bands at 30 k-points) to 1.7 min (bands at 1,668 k-points) on 16 vCPUs (AMD EPYC), summing to 14 min.", "BoltzTraP2, band interpolation and Boltzmann transport, 6 runs (20 atoms, 10 bands): from 8 s (30 irreducible k-points) to 77 s (2,457 irreducible k-points) on 4 vCPUs (AMD EPYC), summing to 2.5 min.", "BoltzTraP2, band interpolation and Boltzmann transport (20 atoms, 10 bands, 6,669 irreducible k-points): 4.5 min on 32 vCPUs (AMD EPYC).", "Together these used 6.3 vCPU-hours."]}}